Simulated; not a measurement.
{"material": "Fd-3m Si(111) on Pmn2₁ Cu₂MgSiSe₄(010)", "family": "junctions of semiconductors and insulators", "design": {"substrate": "Cu2MgSiSe4", "film": "Si", "fit": 1}, "method": "One abrupt interface between two stoichiometric slabs in vacuum, at 0 K, with the film strained to the substrate. Indices are on the axes of each space group's standard setting. Each crystal was relaxed beforehand in r²SCAN+rVV10 in VASP. The learned potential PET-MAD ranked its faces and endings, and with D3 chose the arrangement, and but for magnetic metals and some other magnets set the film's thinning and inner displacements and each slab's far face, which DFT holds as they are. r²SCAN+rVV10 in our DFT code (PAW, 480 eV, dipole correction) relaxed up to 6 Å on each side of the interface, and the same atoms of each slab alone, for up to three pairs of endings. The values are those of the pair with the highest work of separation less the cost of its two cuts, which is the potential's less what the bare slabs gain in DFT. A bare slab of diamond, Si, Ge or SiC is then run again, as a single point, from parallel and opposed spins on its atoms that lack a fourth neighbour. If that lowers it by over 0.02 J/m², the joined cell is run from the same start. A cell that spin lowers by over 0.005 J/m², and leaves with a force of over 0.3 eV/Å, is relaxed again with it, and each cell's lowest state counts. That is done for the first pair of endings, and for any other that trails it by less than the first's bare slabs gain plus 0.15 J/m², and their ranking then counts each joined cell's gain too. Band edges are those of the unstrained bulk crystals in HSE06, plus any spin–orbit shift, lined up by the atoms' potentials in each slab's middle, and followed to the interface along any field there. The spin–orbit shifts of Cu₂MgSiSe₄ are from r²SCAN in VASP.", "check_against_measurements": {"summary": "The valence offsets were compared with published measurements on 103 pairs, whatever face was measured, and the conduction offsets on 40, many of them derived from measured gaps. They were 0.91 and 0.93 eV off (root mean square). Half of the valence offsets were within 0.38 eV, but 19 missed by over 1 eV, and the worst by 3.9 eV. Sorted afterwards, those with a face that is said to be made neutral by a partly filled plane, or with a warning of a field, did no better than predicting no change, and those with a gap of over 6 eV were about 1.2 eV off. The work and the dipole are unchecked. About a fifth of the library was added after this comparison: most of its magnets, ordered alloys and semimetals, every crystal of over 24 atoms, and those with Pr, Nd or a noble gas.", "properties": {"valence offset": {"bar": "missed, with a mean error in a change of 0.92 eV, against a bar of 0.35 and 1.76 for predicting no change", "least_change_taken_as_resolved": "0.95 eV"}, "conduction offset": {"bar": "missed, with a mean error in a change of 0.70 eV, against a bar of 0.35 and 1.42 for predicting no change", "least_change_taken_as_resolved": "0.95 eV"}}}, "known_limit": "Our DFT code often warns that a k-mesh, which is shifted off Γ, lacks the crystal's symmetry. For 107 bulk crystals with that warning, the HSE06 gaps were within 0.1 eV of VASP's. Its effect on the slabs is untested.", "warnings": ["Nothing tests how far the two crystals would react in time, or whether this interface could be grown. Other faces, endings or oxygen contents can give very different values."], "caution": "Some of these results are doubtful; see the notes after them.", "substrate": {"formula": "Cu2MgSiSe4", "space_group": "Pmn2_1", "lattice_lengths_A": [7.916, 6.763, 6.495], "face": "(010)", "cells_in_the_ending": 1, "outer_planes_before_relaxing": "Cu₂Se₂, MgSiSe at 1.1 Å, Se at 1.3 Å", "on_the_relaxed_bare_face": "each element's outermost atom lies at a depth of 0.0 Å for Se, 0.8 Å for Cu, 1.1 Å for Si and 1.3 Å for Mg", "hse06_gap_eV": 2.12, "r2scan_rvv10_gap_without_spin_orbit_coupling_eV": 1.35, "spin_orbit_coupling_included": true, "bare_ionisation_energy_eV": 5.67, "bare_electron_affinity_eV": 3.55}, "film": {"formula": "Si", "space_group": "Fd-3m", "lattice_lengths_A": [5.431, 5.431, 5.431], "face": "(111)", "cells_in_the_ending": 1, "outer_planes_before_relaxing": "Si, Si at 0.8 Å", "note": "The lattice lengths are the unstrained crystal's, and the bare levels the strained film's.", "hse06_gap_eV": 1.12, "r2scan_rvv10_gap_without_spin_orbit_coupling_eV": 0.72, "spin_orbit_coupling_included": false, "bare_ionisation_energy_eV": 5.18, "bare_electron_affinity_eV": 4.06}, "fit": "4 cells of Si(111) on 1 of Cu₂MgSiSe₄(010), with [1-21] along [001], in 51.4 Å² and 132 atoms; the film is strained by +3.1% and −2.4% in the plane and −0.1% along its normal", "values": {"valence_offset_eV": 0.89, "conduction_offset_eV": -0.11, "work_of_separation_J_per_m2": 1.11, "shortest_distance_across_A": 2.26, "interface_dipole_eV": 0.4, "alignment": "between types I and II, as the two conduction edges are nearly level"}, "standard_errors": {}, "definitions": {"valence_offset_eV": "The film's valence edge less the substrate's.", "conduction_offset_eV": "The film's conduction edge less the substrate's.", "work_of_separation_J_per_m2": "The energy to part the interface into two relaxed slabs, with the film still strained.", "shortest_distance_across_A": "The shortest distance between an atom of the substrate and one of the film.", "interface_dipole_eV": "How far joining raises the film's levels against the substrate's, from where a common vacuum level puts them."}, "search": ["the learned potential PET-MAD, with D3's dispersion, relaxed 32 placings, and has a work of separation of 1.10 J/m² for this one", "Cu₂MgSiSe₄ ends, before relaxing and in one cell of its face, in Cu₂Se₂, MgSiSe at 1.1 Å, Se at 1.3 Å", "Si ends, before relaxing and in one cell of its face, in Si, Si at 0.8 Å", "the far face of Si, away from the interface, is capped with hydrogen, which the count of atoms includes"], "other_endings": [], "bonding": "shortest distance across 2.26 Å (Si–Cu, the film's atom first); contacts within 1.17 times their covalent radii and 0.7 Å of both atoms' shortest: Si–Cu 3.9 per nm² at 2.26–2.29 Å, Si–Se 3.9 per nm² at 2.47–2.55 Å", "structure": {"cell_A": [[6.495, 0.0, 0.0], [0.0, 7.916, 0.0], [0.0, 0.0, 64.8]], "symbols": "Se Se Cu Cu Se Si Mg Se Se Mg Si Se Cu Cu Se Se Se Se Cu Cu Se Si Mg Se Se Mg Si Se Cu Cu Se Se Se Se Cu Cu Se Si Mg Se Se Mg Si Se Cu Cu Se Se Se Se Cu Cu Se Si Mg Se Se Mg Si Se Cu Cu Se Se Si Si Si Si Si Si Si Si Si Si Si Si Si Si Si Si H Si Si Si Si Si Si Si Si Si Si Si Si Si Si Si Si H Si Si Si Si Si Si Si Si Si Si Si Si Si Si Si Si H Si Si Si Si Si Si Si Si Si Si Si Si Si Si Si Si H", "substrate_atoms": 64, "positions_from_the_learned_potential_A": [[0.75, 1.83, 6.7], [0.75, 6.09, 6.7], [2.92, 1.98, 7.52], [2.92, 5.93, 7.52], [4.2, 7.91, 7.67], [0.03, 0.0, 7.86], [0.15, 3.96, 8.04], [4.02, 3.96, 8.14], [0.71, 0.0, 10.07], [3.3, 7.92, 10.09], [3.3, 3.96, 10.32], [1.01, 3.96, 10.45], [6.49, 1.95, 11.26], [6.49, 5.96, 11.26], [4.1, 2.12, 11.4], [4.1, 5.8, 11.4], [0.86, 1.84, 13.53], [0.86, 6.08, 13.53], [3.24, 2.0, 13.67], [3.24, 5.91, 13.67], [4.26, 0.0, 14.52], [0.06, 0.0, 14.65], [0.08, 3.96, 14.81], [3.99, 3.96, 14.86], [0.74, 0.0, 16.84], [3.33, 0.0, 16.89], [3.3, 3.96, 17.05], [1.01, 3.96, 17.18], [6.49, 1.95, 18.03], [6.49, 5.96, 18.03], [4.1, 2.12, 18.16], [4.1, 5.8, 18.16], [0.86, 1.84, 20.3], [0.86, 6.08, 20.3], [3.24, 2.0, 20.43], [3.24, 5.91, 20.43], [4.26, 0.0, 21.28], [0.06, 0.0, 21.42], [0.08, 3.96, 21.57], [3.99, 3.96, 21.62], [0.74, 0.0, 23.6], [3.33, 0.0, 23.65], [3.3, 3.96, 23.81], [1.01, 3.96, 23.94], [6.49, 1.95, 24.79], [6.49, 5.96, 24.79], [4.1, 2.12, 24.93], [4.1, 5.8, 24.93], [0.88, 1.87, 27.01], [0.91, 6.16, 27.05], [3.27, 1.96, 27.19], [3.29, 5.85, 27.24], [4.28, 7.88, 28.1], [0.08, 0.07, 28.16], [0.15, 4.01, 28.2], [4.07, 3.88, 28.41], [0.77, 0.28, 30.34], [3.27, 7.61, 30.44], [3.34, 3.79, 30.58], [1.1, 4.21, 30.57], [0.15, 2.29, 31.72], [0.47, 6.25, 31.7], [4.16, 1.83, 31.66], [4.39, 5.52, 31.72], [2.62, 7.07, 56.61], [1.57, 1.14, 55.86], [1.58, 1.13, 53.51], [0.54, 7.07, 52.74], [0.56, 7.06, 50.39], [2.76, 7.07, 49.61], [2.73, 7.06, 47.26], [1.68, 1.13, 46.48], [1.64, 1.13, 44.12], [0.59, 7.07, 43.35], [0.56, 7.06, 40.99], [2.76, 7.07, 40.21], [2.78, 7.04, 37.86], [1.74, 1.1, 37.08], [1.67, 1.06, 34.71], [0.7, 6.98, 33.83], [2.6, 7.08, 58.1], [2.62, 3.12, 56.61], [1.57, 5.1, 55.86], [1.58, 5.09, 53.51], [0.54, 3.11, 52.74], [0.56, 3.11, 50.39], [2.76, 3.11, 49.61], [2.73, 3.11, 47.26], [1.68, 5.09, 46.48], [1.64, 5.09, 44.12], [0.59, 3.11, 43.35], [0.56, 3.11, 40.99], [2.76, 3.11, 40.21], [2.77, 3.08, 37.87], [1.75, 5.05, 37.05], [1.67, 5.0, 34.67], [0.65, 2.99, 33.86], [2.6, 3.12, 58.1], [5.87, 1.14, 56.61], [4.82, 3.12, 55.86], [4.83, 3.11, 53.51], [3.78, 1.13, 52.74], [3.81, 1.13, 50.39], [6.01, 1.13, 49.61], [5.97, 1.13, 47.26], [4.92, 3.11, 46.48], [4.89, 3.11, 44.12], [3.84, 1.13, 43.35], [3.81, 1.13, 40.99], [6.01, 1.13, 40.21], [6.04, 1.15, 37.87], [4.98, 3.15, 37.14], [5.04, 3.19, 34.81], [3.91, 1.28, 34.08], [5.85, 1.14, 58.1], [5.87, 5.1, 56.61], [4.82, 7.07, 55.86], [4.83, 7.07, 53.51], [3.78, 5.09, 52.74], [3.81, 5.09, 50.39], [6.01, 5.09, 49.61], [5.97, 5.09, 47.26], [4.92, 7.07, 46.48], [4.89, 7.06, 44.12], [3.84, 5.09, 43.35], [3.81, 5.09, 40.99], [6.01, 5.09, 40.21], [6.04, 5.12, 37.86], [4.98, 7.11, 37.09], [5.04, 7.16, 34.72], [3.93, 5.18, 34.08], [5.85, 5.1, 58.1]], "relaxed_positions_A": [[0.75, 1.83, 6.7], [0.75, 6.09, 6.7], [2.92, 1.98, 7.52], [2.92, 5.93, 7.52], [4.2, 7.91, 7.67], [0.03, 0.0, 7.86], [0.15, 3.96, 8.04], [4.02, 3.96, 8.14], [0.71, 0.0, 10.07], [3.3, 7.92, 10.09], [3.3, 3.96, 10.32], [1.01, 3.96, 10.45], [6.49, 1.95, 11.26], [6.49, 5.96, 11.26], [4.1, 2.12, 11.4], [4.1, 5.8, 11.4], [0.86, 1.84, 13.53], [0.86, 6.08, 13.53], [3.24, 2.0, 13.67], [3.24, 5.91, 13.67], [4.26, 0.0, 14.52], [0.06, 0.0, 14.65], [0.08, 3.96, 14.81], [3.99, 3.96, 14.86], [0.74, 0.0, 16.84], [3.33, 0.0, 16.89], [3.3, 3.96, 17.05], [1.01, 3.96, 17.18], [6.49, 1.95, 18.03], [6.49, 5.96, 18.03], [4.1, 2.12, 18.16], [4.1, 5.8, 18.16], [0.86, 1.84, 20.3], [0.86, 6.08, 20.3], [3.24, 2.0, 20.43], [3.24, 5.91, 20.43], [4.26, 0.0, 21.28], [0.06, 0.0, 21.42], [0.08, 3.96, 21.57], [3.99, 3.96, 21.62], [0.74, 0.0, 23.6], [3.33, 0.0, 23.65], [3.3, 3.96, 23.81], [1.01, 3.96, 23.94], [6.49, 1.95, 24.79], [6.49, 5.96, 24.79], [4.1, 2.12, 24.93], [4.1, 5.8, 24.93], [0.87, 1.87, 27.0], [0.89, 6.15, 27.04], [3.26, 1.94, 27.2], [3.28, 5.87, 27.22], [4.26, 7.87, 28.11], [0.07, 0.07, 28.17], [0.12, 3.99, 28.24], [4.04, 3.88, 28.42], [0.75, 0.29, 30.34], [3.25, 7.61, 30.49], [3.32, 3.79, 30.6], [1.09, 4.27, 30.56], [0.14, 2.34, 31.71], [0.34, 6.31, 31.71], [4.18, 1.83, 31.67], [4.38, 5.53, 31.74], [2.66, 7.07, 56.64], [1.61, 1.13, 55.9], [1.62, 1.13, 53.55], [0.58, 7.06, 52.77], [0.6, 7.06, 50.42], [2.8, 7.06, 49.65], [2.77, 7.06, 47.29], [1.72, 1.12, 46.51], [1.68, 1.12, 44.16], [0.63, 7.06, 43.38], [0.6, 7.06, 41.03], [2.8, 7.06, 40.25], [2.8, 7.02, 37.89], [1.78, 1.08, 37.1], [1.66, 1.04, 34.74], [0.7, 6.97, 33.84], [2.64, 7.07, 58.14], [2.66, 3.11, 56.64], [1.61, 5.09, 55.9], [1.62, 5.08, 53.55], [0.58, 3.1, 52.77], [0.6, 3.1, 50.42], [2.8, 3.1, 49.65], [2.77, 3.1, 47.29], [1.72, 5.08, 46.51], [1.68, 5.08, 44.16], [0.63, 3.1, 43.38], [0.6, 3.1, 41.03], [2.8, 3.1, 40.25], [2.79, 3.08, 37.9], [1.77, 5.04, 37.07], [1.65, 4.99, 34.7], [0.66, 2.96, 33.86], [2.64, 3.11, 58.14], [5.91, 1.13, 56.64], [4.86, 3.11, 55.9], [4.87, 3.1, 53.55], [3.82, 1.12, 52.77], [3.85, 1.12, 50.42], [6.05, 1.12, 49.65], [6.01, 1.12, 47.29], [4.96, 3.1, 46.51], [4.93, 3.1, 44.16], [3.88, 1.12, 43.38], [3.85, 1.12, 41.03], [6.05, 1.12, 40.25], [6.07, 1.15, 37.9], [5.0, 3.14, 37.17], [5.05, 3.18, 34.83], [3.89, 1.26, 34.14], [5.89, 1.13, 58.14], [5.91, 5.09, 56.64], [4.86, 7.07, 55.9], [4.87, 7.06, 53.55], [3.82, 5.08, 52.77], [3.85, 5.08, 50.42], [6.05, 5.08, 49.65], [6.01, 5.08, 47.29], [4.96, 7.06, 46.51], [4.93, 7.06, 44.16], [3.88, 5.08, 43.38], [3.85, 5.08, 41.03], [6.05, 5.08, 40.25], [6.07, 5.12, 37.89], [4.99, 7.1, 37.12], [5.04, 7.15, 34.75], [3.91, 5.16, 34.14], [5.89, 5.09, 58.14]], "largest_force_eV_per_A": 0.015}, "spins_of_the_dangling_bonds": ["from a start with opposed spins, and in our DFT code's spheres, the 4 atoms with dangling bonds on Si's joining face keep 0.22 µB, of both signs, when it's bare, and next to none in the joined cell", "spin on the dangling bonds of its joining face lowers Si's bare slab by 0.20 J/m², once it's relaxed again", "starting the dangling bonds with spin lowers the joined cell by next to nothing"], "notes_on_the_results": {"warnings": ["Alone, the slab of Si isn't fully reconstructed, and only its spins keep states out of the depths of its gap. Its bare levels, the dipole and the work may therefore be far from a real surface's, and so may the line-up where the crystals hardly bond.", "The dangling bonds' spins were started only in the collinear ways that the method names, on structures that were found without them. r²SCAN often favours magnetism too much, and the real face may have none."]}, "run_times": ["structure search with the learned potential PET-MAD and D3 (132 atoms): 221 s on 16 vCPUs (AMD EPYC).", "r²SCAN+rVV10 potentials and edges of a bulk crystal in our DFT code, 2 runs (2 to 16 atoms): 5 to 14 s each on 16 vCPUs (AMD EPYC, Intel Xeon).", "HSE06 band edges of a bulk crystal in our DFT code, 2 runs (2 to 16 atoms): 6 to 12 s each on 16 vCPUs (Intel Xeon).", "r²SCAN+rVV10 relaxation of a slab in our DFT code, 3 runs (64 to 132 atoms): 42 to 804 s each on 16 vCPUs (AMD EPYC, Intel Xeon).", "r²SCAN+rVV10 single point of a slab in our DFT code, 3 runs (64 to 132 atoms): 29 to 304 s each on 16 vCPUs (AMD EPYC).", "r²SCAN+rVV10 single point of a slab, from further starts of its spins, in our DFT code, 4 runs (68 to 132 atoms): 79 to 1,840 s each on 16 vCPUs (Intel Xeon).", "r²SCAN+rVV10 relaxation of a slab, from further starts of its spins, in our DFT code (68 atoms): 100 s on 16 vCPUs (AMD EPYC).", "HSE06 band edges of Cu₂MgSiSe₄, at listed points and over the zone, in our DFT code (16 atoms): 19 s on 16 vCPUs (AMD EPYC).", "HSE06 band edges of Si, at listed points and over the zone, in our DFT code (2 atoms): 7 s on 16 vCPUs (AMD EPYC)."]}